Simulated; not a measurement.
{"formula": "Bi(NO3)3", "space_group": "P2_1/c", "property": "Bader charges", "method": {"name": "r²SCAN+rVV10, with Bader's analysis of the density", "program": "our DFT code", "known_error": "In our tests on over 100 crystals, our DFT code's and VASP's mean charges of an element differed by 0.01 e in the median, and by about 0.3 e at most, in perchlorates, where our DFT code's match a calculation with all the electrons."}, "notes": ["Sites are numbered by element in the order of the structure's list, and are given only where an element's atoms differ by 0.05 e or more.", "A Bader charge is not an oxidation state: in a salt it's usually smaller, and in an alloy it also counts how the atoms share the space.", "Our own script averages the atoms' charges, and gives any maximum of the density on a bond between two like atoms of a non-metal or metalloid to those atoms.", "The values leave out spin–orbit coupling.", "The remaining notes are on the crystal's structure and ground state.", "Without spin–orbit coupling, a wide gap in r²SCAN+rVV10 of an oxide of Bi is typically within about 10% of the measured edge of absorption.", "With spin–orbit coupling a gap in r²SCAN+rVV10 is usually too narrow, so it needn't be nearer the real one than the gap without."], "caution": "The crystal's structure or ground state is in some doubt; see the notes after the results.", "structure": {"cell": {"a": 10.906, "b": 6.281, "c": 9.77, "beta": 93.16}, "sites": [["Bi", "4e", 0.2335, 0.1536, 0.2166], ["N", "4e", -0.0018, 0.1324, 0.6581], ["N", "4e", 0.2924, 0.7149, 0.2021], ["N", "4e", 0.3843, 0.2092, 0.9744], ["O", "4e", 0.0399, 0.262, 0.5753], ["O", "4e", 0.0598, 0.0879, 0.7667], ["O", "4e", 0.1046, 0.5497, 0.8688], ["O", "4e", 0.2153, 0.6998, 0.6166], ["O", "4e", 0.2652, 0.217, 0.9596], ["O", "4e", 0.3224, 0.527, 0.1907], ["O", "4e", 0.3385, 0.6715, 0.7975], ["O", "4e", 0.4288, 0.1398, 0.0853], ["O", "4e", 0.4448, 0.2289, 0.3805]], "relaxed_in": "r²SCAN+rVV10", "starting_structure": "a guess, made by putting other elements into another crystal's structure, and relaxing or resizing it with learned potentials"}, "values": {"mean_charges_e": {"Bi": 2.13, "N": 0.89, "O": -0.53}, "charges_of_unlike_sites_e": {"O1": -0.51, "O2": -0.54, "O3": -0.55, "O4": -0.55, "O5": -0.63, "O6": -0.55, "O7": -0.52, "O8": -0.5, "O9": -0.46}, "mean_basin_volumes_Å3": {"Bi": 16.3, "N": 5.8, "O": 14.6}}, "ground_state": {"method": "r²SCAN+rVV10", "program": "our DFT code", "energy_above_hull_meV_per_atom": 0, "magnetic_order": "none"}, "notes_on_the_results": {"notes": ["The remaining notes are on the crystal's structure and ground state.", "The ground state's band edges weren't searched for again with spin–orbit coupling, so its gap with that may be too wide."]}, "run_times": {"this_property": ["Our DFT code, r²SCAN+rVV10 single point with Bader charges (52 atoms, 60 k-points): 30 s on 16 vCPUs (AMD EPYC)."]}}